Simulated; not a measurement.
{"formula": "Zn(AsF6)2", "space_group": "P-1", "property": "dielectric response", "method": {"name": "r²SCAN perturbation theory for the field, and r²SCAN+rVV10 finite displacements for the vibrations, at 0 K", "program": "dft", "known_error": "In our tests against measurements, in r²SCAN, electronic permittivities of main-group and closed-shell compounds were typically 4% too high (65 crystals), and static ones under 20 were 4% off (85, mostly measured at room temperature)."}, "notes": ["The indices and the reflectance, at normal incidence, hold well below the gap and above the vibrations, and the polarisability is by Clausius and Mossotti's relation. A single permittivity is a mean over directions, and the single index and the reflectance follow from the mean electronic permittivity. The principal indices are listed lowest first, and the birefringence is their spread.", "Tensors have x along a and y in the plane of a and b, and a Born tensor is that of the atom at its site's listed position, with a row for each direction of the field. An element's sites are numbered in the structure's order.", "The listed frequencies are harmonic, at Γ and transverse, with each degenerate set given once. Stability away from Γ wasn't calculated.", "The remaining notes are on the crystal's structure and ground state.", "The gap of a halide in r²SCAN+rVV10 is typically 25 to 35% too narrow, by our tests."], "values": {"static_permittivity": 4.69, "electronic_permittivity": 2.18, "ionic_permittivity": 2.51, "refractive_index": 1.48, "principal_refractive_indices": [1.471, 1.478, 1.483], "birefringence": 0.012, "reflectance_below_the_gap": 0.037, "electronic_polarisability_Å3_per_formula_unit": 11.9, "static_permittivity_tensor": [[4.77, -0.02, 0.07], [-0.02, 5.14, -0.1], [0.07, -0.1, 4.17]], "electronic_permittivity_tensor": [[2.18, 0, 0], [0, 2.2, -0.01], [0, -0.01, 2.17]], "born_charges_e": [{"site": "Zn", "mean": 2.42, "tensor": [[2.42, -0.07, -0.24], [0.06, 2.62, -0.06], [0.18, -0.04, 2.21]]}, {"site": "As", "mean": 4.07, "tensor": [[4.08, 0.06, 0.18], [-0.06, 4.03, 0.02], [-0.2, 0.01, 4.09]]}, {"site": "F1", "mean": -0.75, "tensor": [[-0.67, 0.06, -0.17], [0.07, -0.62, 0.1], [-0.19, 0.14, -0.96]]}, {"site": "F2", "mean": -1.01, "tensor": [[-0.71, 0.12, 0.1], [0.14, -1.39, -0.56], [0.11, -0.49, -0.93]]}, {"site": "F3", "mean": -1.02, "tensor": [[-1.3, -0.47, 0.39], [-0.44, -0.9, 0.27], [0.38, 0.26, -0.87]]}, {"site": "F4", "mean": -0.74, "tensor": [[-0.89, -0.2, 0], [-0.2, -0.75, 0], [0.05, 0.02, -0.6]]}, {"site": "F5", "mean": -1.0, "tensor": [[-1.04, 0.31, -0.43], [0.3, -0.84, 0.33], [-0.35, 0.29, -1.1]]}, {"site": "F6", "mean": -0.75, "tensor": [[-0.68, 0.15, 0.06], [0.15, -0.84, -0.14], [0.11, -0.2, -0.73]]}], "infrared_active_frequencies_cm-1": [88, 100, 111, 180, 182, 202, 241, 252, 285, 343, 348, 356, 371, 386, 396, 503, 517, 601, 730, 736, 750], "permittivity_that_each_adds": [0.1, 0.1, 0.1, 0.36, 0.38, 0.14, 0.03, 0.06, 0.07, 0.18, 0.15, 0.1, 0.11, 0.11, 0.07, 0.08, 0.07, 0.12, 0.07, 0.06, 0.06], "other_optical_frequencies_cm-1": [80, 95, 105, 131, 140, 179, 243, 260, 265, 348, 358, 370, 371, 383, 413, 470, 482, 649, 728, 739, 772], "highest_polar_longitudinal_frequency_cm-1": 790}, "structure": {"cell": {"a": 4.804, "b": 5.192, "c": 8.325, "alpha": 74.56, "beta": 89.83, "gamma": 62.46}, "sites": [["Zn", "1a", 0, 0, 0], ["As", "2i", 0.2598, 0.5072, 0.7388], ["F", "2i", 0.0206, 0.2723, 0.4304], ["F", "2i", 0.0051, 0.7221, 0.8674], ["F", "2i", 0.0758, 0.2701, 0.7987], ["F", "2i", 0.437, 0.7295, 0.7132], ["F", "2i", 0.4753, 0.7338, 0.0648], ["F", "2i", 0.4846, 0.736, 0.3586]], "relaxed_in": "r²SCAN+rVV10", "starting_structure": "a guess, made by putting other elements into another crystal's structure, and relaxing or resizing it with learned potentials"}, "ground_state": {"method": "r²SCAN+rVV10", "program": "dft", "energy_above_hull_meV_per_atom": 0, "magnetic_order": "none"}, "notes_on_the_results": {"notes": ["Light that passes straight through the layers has indices of 1.478 and 1.483, which differ by 0.005.", "For a field straight across the layers the static permittivity is 4.17. Of the 2.51 that the ions add to the mean permittivity, 0.38 comes from the vibration at 182 cm⁻¹ (kinetic energy 55% Zn and 43% F) and 0.36 from that at 180 cm⁻¹ (62% Zn and 35% F). The lowest vibration that adds 0.1 or more is at 88 cm⁻¹ (78% F and 20% Zn), and adds 0.10. The polar vibrations' mean frequency, weighted by what each adds and taken over inverse squares, is 194 cm⁻¹.", "The lowest optical vibration's kinetic energy is 65% F and 35% As, and the highest one's 76% F and 24% As.", "The structure's symmetry forbids piezoelectricity."]}, "run_times": {"this_property": ["r²SCAN+rVV10 finite-difference Γ-point phonons with their ground state (15 atoms, 60 k-points): 99 s on 16 vCPUs (AMD EPYC).", "r²SCAN DFPT permittivity and Born charges with their ground state (15 atoms, 60 k-points, further k-points of its own for the field's response): 21 s on 16 vCPUs (AMD EPYC).", "Together these used 32 vCPU-minutes."]}}